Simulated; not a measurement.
{"formula": "Ca(PF6)F", "space_group": "P-1", "property": "phonon spectrum", "method": {"name": "harmonic phonons by finite displacements in r²SCAN", "program": "The DFT code for the forces and phonopy 4.13 for the interpolation, with our own scripts for the force constants and sums", "known_error": "In our tests of r²SCAN on insulators without moments, the highest optical frequency at Γ, without any longitudinal shift, was typically 1.3% from the measured one (91 crystals) and the entropy at 298 K 1.2% (62), with nine in ten within about 6 and 4%, but one soft polar mode was 30% too low."}, "notes": ["The force constants are from frozen waves at 8 distinct wavevectors, on a superlattice that is at least 8 Å across.", "The LO–TO splitting is from Born charges and ε∞ found by perturbation theory with r²SCAN.", "The optical frequencies at Γ are without the shift of the longitudinal modes.", "On a superlattice under 10 Å across the displacements may be off by 5% or more, since it has few of the long waves on which they rest.", "The sums over the modes are given whether or not the crystal survives to each temperature, and leave out anharmonicity and thermal expansion.", "An instability between the calculated wavevectors could be missed, as could a weak one to a uniform strain.", "The Debye temperature is that of a Debye spectrum with the same mean frequency, and can lie far from the usual one, which rests on the sound waves.", "The dispersion's lines are in the reciprocal axes of the conventional cell, and run from Γ up to the wave that doubles the primitive cell. A point with * is interpolated, which is least sure for the lowest branches, and can make a real mode imaginary. At ζ = 0 the longitudinal modes have their shift for that direction. On a superlattice under 10 Å across, a low mode with * can be off by half or more, as one was in our test of HfVGe.", "Wavevectors q are in the reciprocal axes of the conventional cell.", "The remaining notes are on the crystal's structure and ground state.", "The gap of a halide in r²SCAN is typically 25 to 35% too narrow, by our tests."], "structure": {"cell": {"a": 4.449, "b": 7.227, "c": 6.987, "alpha": 75.19, "beta": 85.89, "gamma": 77.79}, "sites": [["Ca", "2i", 0.2188, 0.161, 0.3294], ["P", "2i", 0.3238, 0.3138, 0.8095], ["F", "2i", 0.0755, 0.1964, 0.9332], ["F", "2i", 0.0863, 0.5197, 0.8053], ["F", "2i", 0.1819, 0.3076, 0.6035], ["F", "2i", 0.267, 0.9003, 0.5957], ["F", "2i", 0.4296, 0.5692, 0.3066], ["F", "2i", 0.4404, 0.8918, 0.1903], ["F", "2i", 0.458, 0.3138, 0.0201]], "relaxed_in": "r²SCAN", "starting_structure": "a guess, made by putting other elements into another crystal's structure, and relaxing or resizing it with learned potentials"}, "values": {"has_imaginary_modes": false, "highest_frequency_cm-1": 965, "optical_frequencies_at_gamma_cm-1": [70, 80, 87, 98, 99, 109, 117, 125, 129, 146, 154, 159, 169, 170, 192, 218, 248, 285, 298, 312, 315, 316, 320, 321, 328, 335, 340, 452, 457, 468, 470, 483, 486, 524, 539, 548, 550, 556, 557, 570, 571, 577, 584, 743, 747, 762, 776, 784, 809, 885, 916], "highest_longitudinal_frequency_at_gamma_cm-1": 965, "frequencies_at_zone_boundary_cm-1": {"q = (0, 1/2, 1/2)": [31, 50, 51, 61, 72, 86, 101, 111, 113, 121, 128, 136, 138, 155, 162, 166, 168, 194, 275, 282, 286, 293, 311, 313, 317, 322, 329, 330, 331, 341, 456, 457, 468, 469, 485, 485, 529, 536, 543, 549, 552, 556, 560, 567, 577, 586, 744, 746, 757, 777, 802, 879, 892, 942], "q = (1/2, 1/2, 1/2)": [32, 54, 73, 85, 106, 111, 121, 124, 130, 131, 138, 141, 166, 171, 182, 185, 199, 202, 233, 247, 289, 290, 303, 306, 313, 319, 328, 335, 356, 364, 453, 455, 466, 473, 479, 479, 537, 540, 549, 549, 559, 560, 566, 566, 586, 600, 744, 744, 766, 780, 793, 811, 921, 924], "q = (0, 1/2, 0)": [42, 45, 69, 76, 80, 91, 97, 102, 104, 119, 121, 130, 142, 152, 154, 166, 179, 194, 242, 261, 285, 296, 314, 316, 316, 324, 328, 331, 340, 355, 453, 457, 468, 470, 481, 488, 530, 540, 546, 551, 554, 555, 567, 567, 580, 581, 744, 746, 774, 783, 813, 831, 908, 939], "q = (0, 0, 1/2)": [42, 42, 70, 71, 78, 88, 90, 98, 106, 112, 129, 130, 142, 150, 153, 167, 175, 198, 241, 267, 285, 298, 315, 315, 317, 322, 326, 331, 342, 355, 453, 455, 467, 471, 483, 487, 529, 538, 544, 548, 558, 561, 567, 572, 580, 582, 744, 745, 763, 781, 816, 835, 903, 942], "q = (1/2, 0, 0)": [49, 60, 79, 96, 97, 109, 115, 128, 134, 134, 141, 143, 166, 170, 173, 176, 195, 196, 237, 247, 289, 299, 304, 306, 316, 317, 329, 333, 361, 364, 454, 455, 469, 470, 477, 481, 538, 540, 547, 553, 557, 558, 563, 565, 584, 595, 744, 745, 781, 783, 791, 798, 921, 931], "q = (1/2, 1/2, 0)": [52, 55, 61, 90, 99, 113, 118, 125, 127, 129, 134, 139, 172, 174, 175, 177, 192, 193, 235, 246, 290, 294, 304, 306, 312, 318, 329, 330, 361, 366, 453, 455, 466, 472, 477, 481, 530, 544, 550, 554, 560, 561, 568, 571, 592, 595, 744, 745, 761, 777, 791, 804, 909, 938], "q = (1/2, 0, 1/2)": [52, 53, 84, 96, 101, 105, 125, 126, 131, 135, 136, 140, 163, 171, 173, 184, 198, 201, 236, 248, 299, 302, 303, 305, 315, 318, 329, 332, 356, 364, 455, 455, 469, 470, 479, 480, 533, 539, 547, 551, 554, 554, 565, 567, 585, 593, 744, 745, 770, 771, 799, 825, 908, 937]}, "dispersion_cm-1": {"(ζ, 0, 0)": {"ζ = 0": [0, 0, 0, 70, 86, 91, 98, 100, 109, 117, 125, 129, 146, 156, 159, 169, 170, 192, 220, 248, 298, 312, 315, 316, 319, 321, 328, 335, 340, 354, 452, 457, 468, 471, 483, 486, 524, 548, 549, 550, 557, 560, 570, 572, 577, 584, 743, 747, 776, 784, 809, 819, 916, 931], "ζ = 1/4*": [42, 51, 74, 86, 90, 98, 106, 115, 122, 130, 133, 138, 152, 153, 171, 172, 181, 215, 226, 235, 289, 298, 310, 310, 316, 319, 325, 334, 355, 366, 453, 457, 469, 472, 478, 483, 529, 546, 548, 552, 556, 559, 565, 569, 583, 588, 743, 746, 776, 790, 799, 809, 914, 932], "ζ = 1/2": [49, 60, 79, 96, 97, 109, 115, 128, 134, 134, 141, 143, 166, 170, 173, 176, 195, 196, 237, 247, 289, 299, 304, 306, 316, 317, 329, 333, 361, 364, 454, 455, 469, 470, 477, 481, 538, 540, 547, 553, 557, 558, 563, 565, 584, 595, 744, 745, 781, 783, 791, 798, 921, 931]}, "(0, ζ, 0)": {"ζ = 0": [0, 0, 0, 70, 80, 89, 98, 99, 109, 117, 125, 129, 146, 159, 162, 169, 173, 192, 244, 248, 285, 298, 313, 316, 318, 321, 326, 335, 340, 367, 452, 457, 468, 471, 483, 486, 524, 540, 548, 552, 557, 561, 570, 572, 577, 584, 743, 747, 773, 784, 809, 824, 916, 936], "ζ = 1/4*": [23, 38, 58, 67, 77, 90, 96, 99, 108, 114, 126, 135, 138, 157, 161, 168, 175, 193, 242, 255, 285, 297, 314, 315, 316, 323, 327, 333, 340, 361, 452, 457, 468, 470, 482, 487, 526, 540, 547, 553, 555, 560, 567, 569, 578, 583, 743, 746, 773, 784, 811, 828, 912, 938], "ζ = 1/2": [42, 45, 69, 76, 80, 91, 97, 102, 104, 119, 121, 130, 142, 152, 154, 166, 179, 194, 242, 261, 285, 296, 314, 316, 316, 324, 328, 331, 340, 355, 453, 457, 468, 470, 481, 488, 530, 540, 546, 551, 554, 555, 567, 567, 580, 581, 744, 746, 774, 783, 813, 831, 908, 939]}, "(0, 0, ζ)": {"ζ = 0": [0, 0, 0, 70, 80, 91, 98, 100, 109, 117, 125, 130, 146, 159, 161, 169, 176, 192, 243, 248, 285, 298, 312, 316, 318, 321, 324, 335, 340, 371, 452, 457, 468, 471, 483, 486, 524, 539, 548, 556, 557, 561, 570, 572, 577, 584, 743, 747, 763, 784, 809, 827, 916, 937], "ζ = 1/4*": [24, 38, 57, 64, 75, 89, 97, 102, 110, 111, 118, 135, 139, 156, 164, 168, 174, 195, 242, 257, 285, 298, 313, 316, 318, 322, 325, 333, 341, 364, 452, 456, 467, 471, 483, 487, 526, 539, 547, 551, 557, 562, 568, 572, 578, 583, 743, 746, 763, 783, 813, 830, 909, 940], "ζ = 1/2": [42, 42, 70, 71, 78, 88, 90, 98, 106, 112, 129, 130, 142, 150, 153, 167, 175, 198, 241, 267, 285, 298, 315, 315, 317, 322, 326, 331, 342, 355, 453, 455, 467, 471, 483, 487, 529, 538, 544, 548, 558, 561, 567, 572, 580, 582, 744, 745, 763, 781, 816, 835, 903, 942]}}, "density_of_states": {"bin_width_cm-1": 50, "percent_of_modes": [2, 8, 13, 9, 4, 4, 13, 2, 0, 11, 6, 13, 0, 0, 4, 5, 2, 1, 3, 0]}, "mean_frequency_cm-1": 386, "mean_frequency_by_element_cm-1": {"Ca": 205, "P": 627, "F": 377}, "debye_temperature_of_the_mean_frequency_K": 740, "widest_gap_cm-1": 144, "branch_groups": [{"branches": 30, "range_cm-1": [0, 382], "kinetic_energy_percent": {"F": 76, "Ca": 20}}, {"branches": 2, "range_cm-1": [451, 458], "kinetic_energy_percent": {"F": 100}}, {"branches": 4, "range_cm-1": [466, 488], "kinetic_energy_percent": {"F": 99}}, {"branches": 10, "range_cm-1": [524, 599], "kinetic_energy_percent": {"F": 89, "P": 11}}, {"branches": 2, "range_cm-1": [743, 747], "kinetic_energy_percent": {"F": 98}}, {"branches": 6, "range_cm-1": [757, 965], "kinetic_energy_percent": {"P": 59, "F": 40}}], "zero_point_energy_meV_per_atom": 71.7, "vibrational_free_energy_meV_per_atom": {"50 K": 71, "100 K": 69, "200 K": 59, "298 K": 42, "600 K": -45, "1000 K": -214}, "vibrational_entropy_J_per_K_mol_atoms": {"50 K": 1.9, "100 K": 5.8, "200 K": 13.4, "298 K": 19.9, "600 K": 34.5, "1000 K": 46.5}, "isochoric_heat_capacity_J_per_K_mol_atoms": {"50 K": 3.6, "100 K": 8.0, "200 K": 14.4, "298 K": 18.3, "600 K": 22.7, "1000 K": 24.1}, "isochoric_specific_heat_at_298_K_J_per_g_K": 0.807, "mean_on_site_force_constant_N_per_m": {"Ca": 118, "P": 878, "F": 215}, "rms_displacement_along_one_axis_at_298_K_Å": {"Ca": 0.112, "P": 0.105, "F": 0.137}, "rms_displacement_along_one_axis_at_0_K_Å": {"Ca": 0.051, "P": 0.044, "F": 0.065}, "rms_displacement_by_axis_at_298_K_Å": {"Ca": {"a": 0.105, "b": 0.123, "c": 0.118}, "P": {"a": 0.101, "b": 0.113, "c": 0.107}, "F": {"a": 0.13, "b": 0.146, "c": 0.14}}}, "ground_state": {"method": "r²SCAN", "program": "dft", "energy_above_hull_meV_per_atom": 0, "magnetic_order": "none"}, "notes_on_the_results": {"notes": ["The zone's boundary is listed only where a wave doubles the cell. The softest mode there has 58% of its kinetic energy on F, 31% on Ca and 11% on P."]}, "run_times": {"this_property": ["r²SCAN single point, 55 runs (18 atoms, 64 k-points): 13 to 26 s each on 4 vCPUs (AMD EPYC), summing to 17 min.", "r²SCAN single point, 189 runs (36 atoms, 32 k-points): 10 to 26 s each on 16 vCPUs, summing to 53 min.", "r²SCAN DFPT permittivity and Born charges with their ground state (18 atoms, 45 k-points, further k-points of its own for the field's response): 13 s on 16 vCPUs (AMD EPYC).", "phonopy, phonon spectrum and thermal properties from given force constants (18 atoms): 6 s on 4 vCPUs (AMD EPYC).", "phonopy, phonon density of states from given force constants (18 atoms): 4 s on 4 vCPUs (AMD EPYC).", "phonopy, phonon dispersion from given force constants (18 atoms): 1 s on 4 vCPUs (AMD EPYC).", "Together these used 15 vCPU-hours."]}}